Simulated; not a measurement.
{"formula": "Cu10Zn", "space_group": "C2/m", "property": "Bader charges", "method": {"name": "r²SCAN, with Bader's analysis of the density", "program": "our DFT code", "known_error": "In our tests on over 100 crystals, our DFT code's and VASP's mean charges of an element differed by 0.01 e in the median, and by about 0.3 e at most, in perchlorates, where our DFT code's match a calculation with all the electrons."}, "notes": ["A Bader charge is not an oxidation state: in a salt it's usually smaller, and in an alloy it also counts how the atoms share the space.", "Our own script averages the atoms' charges, and gives any maximum of the density on a bond between two like atoms of a non-metal or metalloid to those atoms.", "Electrons between the atoms, as in an electride, count as an atom's unless the density has a maximum there."], "structure": {"cell": {"a": 12.951, "b": 3.604, "c": 5.672, "beta": 105.29}, "sites": [["Cu", "4i", 0.0915, 0, 0.4565], ["Cu", "4i", 0.183, 0, 0.9097], ["Cu", "4i", 0.2729, 0, 0.3642], ["Cu", "4i", 0.3624, 0, 0.8159], ["Cu", "4i", 0.4537, 0, 0.2747], ["Zn", "2a", 0, 0, 0]], "relaxed_in": "r²SCAN", "starting_structure": "a guess, made by putting other elements into another crystal's structure, and relaxing or resizing it with learned potentials"}, "values": {"mean_charges_e": {"Cu": -0.02, "Zn": 0.24}, "mean_basin_volumes_Å3": {"Cu": 11.6, "Zn": 11.5}}, "ground_state": {"method": "r²SCAN", "program": "our DFT code", "energy_above_hull_meV_per_atom": 2, "magnetic_order": "none"}, "run_times": {"this_property": ["Our DFT code, r²SCAN single point with Bader charges (11 atoms, 800 k-points): 29 s on 16 vCPUs (AMD EPYC)."]}}